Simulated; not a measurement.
{"formula": "Y2Mg7", "space_group": "Cmcm", "property": "orbital make-up of the electronic states", "method": {"name": "r²SCAN, with Löwdin's projections of the states", "program": "our DFT code", "known_error": "In our tests on 61 crystals, our DFT code and VASP agreed within 0.05 eV on a centre and 1 point on a share nine times in ten, but another choice of orbitals often changes a share by 10 to 60% of itself, and typically moves a centre by 0.1 eV, or by 0.3 for an early metal's d and 0.7 for a metal's p."}, "notes": ["Our DFT code projects the states on free atoms' orbitals, made orthogonal by Löwdin's method, and our own script averages over energy, so counts and shares are approximate.", "A shell's centre is the mean energy of the middle 80% of its filled states, over all its element's atoms, and its marks are the means around their 10% and 90% points. Its count includes its share of the bonds, so a formally empty shell has one too.", "Energies are from the Fermi level, and states are counted down to −17 eV. A shell may have gaps between its marks, so its centre is a mean and needn't be a level. Weight in a distant band can pull a mark far out, and the centre too.", "Densities of states are of both spins, and are converged to about 5%, except beside narrow peaks and in dips. Those at the Fermi level are averaged over about 0.1 eV, so beside a steep edge they take in its tail.", "The d shell of Y is wide enough to take in part of the neighbours' states, so its weight in the filled states and at the Fermi level can be too high."], "caution": "Some of these results are doubtful; see the notes after them.", "values": {"filled_shells": {"Y 4d": {"electrons_per_atom": 2.6, "centre_eV": -1.22, "lower_mark_eV": -3.3, "upper_mark_eV": -0.2}}, "states_at_the_fermi_level_per_eV_per_atom": 0.59, "mean_states_per_eV_per_atom_in_ranges_from_the_fermi_level": {"−1.5 to 0 eV": 0.58, "−0.3 to 0 eV": 0.57, "0 to 0.3 eV": 0.53, "0 to 1.5 eV": 0.68}, "shares_at_the_fermi_level_percent": {"Y 4d": 54, "the rest": 46}, "states_at_the_fermi_level_per_eV_per_atom_of_its_element": {"Y 4d": 1.42}}, "structure": {"cell": {"a": 10.084, "b": 5.932, "c": 14.968}, "sites": [["Y", "8f", 0, 0.1622, 0.1241], ["Mg", "4c", 0, 0.6664, 0.25], ["Mg", "8g", 0.2482, 0.4136, 0.25], ["Mg", "16h", 0.1614, 0.3297, 0.5756]], "relaxed_in": "r²SCAN", "starting_structure": "a guess, made by putting other elements into another crystal's structure, and relaxing or resizing it with learned potentials"}, "ground_state": {"method": "r²SCAN", "program": "our DFT code", "energy_above_hull_meV_per_atom": 0, "magnetic_order": "none"}, "notes_on_the_results": {"notes": ["Within 1.5 eV of the Fermi level the density of states, per eV and atom and averaged over about 0.1 eV, is highest (0.89) at +0.60 eV. Within 1.5 eV of the Fermi level it is lowest (0.45) at −1.45 eV.", "The rest of the states lies in shells that aren't named, such as most elements' outer s, or in no orbital, as between the atoms. At the Fermi level it is so large that the named shells are a poor description. Most metals' empty p shells aren't projected on, so their neighbours' counts and shares take in part of that weight.", "The remaining notes are on the crystal's structure and ground state.", "Learned potentials relaxed some other structures of this formula and put them higher, and DFT didn't calculate them, so one may still be lower."]}, "run_times": {"this_property": ["Our DFT code, r²SCAN single point with density of states (18 atoms, 147 k-points, 845-point k-mesh for the density of states): 43 s on 16 vCPUs (AMD EPYC)."]}}